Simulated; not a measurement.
{"material": "P-3m1 SrMg₂Bi₂(0001) on Fm-3m HfO₂(111)", "family": "junctions of semiconductors and insulators", "design": {"substrate": "HfO2 Fm-3m", "film": "SrMg2Bi2", "fit": 1}, "method": "One abrupt interface between two stoichiometric slabs in vacuum, at 0 K, with the film strained to the substrate. Indices are on the axes of each space group's standard setting. Each crystal was relaxed beforehand in r²SCAN+rVV10 in VASP. The learned potential PET-MAD ranked its faces and endings, and with D3 chose the arrangement, and but for magnetic metals and some other magnets set the film's thinning and inner displacements and each slab's far face, which DFT holds as they are. r²SCAN+rVV10 in our DFT code (PAW, 480 eV, dipole correction) relaxed up to 6 Å on each side of the interface, and the same atoms of each slab alone, for up to three pairs of endings. The values are those of the pair with the highest work of separation less the cost of its two cuts, which is the potential's less what the bare slabs gain in DFT. Band edges are those of the unstrained bulk crystals in HSE06, plus any spin–orbit shift, lined up by the atoms' potentials in each slab's middle, and followed to the interface along any field there. The spin–orbit shifts of SrMg₂Bi₂ are HSE06's own, on that build. They're how far the whole zone's edges move, against the mean potential, when the coupling is turned on. The spin–orbit shifts of HfO₂ are from r²SCAN in VASP.", "check_against_measurements": {"summary": "The valence offsets were compared with published measurements on 103 pairs, whatever face was measured, and the conduction offsets on 40, many of them derived from measured gaps. They were 0.91 and 0.93 eV off (root mean square). Half of the valence offsets were within 0.38 eV, but 19 missed by over 1 eV, and the worst by 3.9 eV. Sorted afterwards, those with a face that is said to be made neutral by a partly filled plane, or with a warning of a field, did no better than predicting no change, and those with a gap of over 6 eV were about 1.2 eV off. The work and the dipole are unchecked. About a fifth of the library was added after this comparison: most of its magnets, ordered alloys and semimetals, every crystal of over 24 atoms, and those with Pr, Nd or a noble gas.", "properties": {"valence offset": {"bar": "missed, with a mean error in a change of 0.92 eV, against a bar of 0.35 and 1.76 for predicting no change", "least_change_taken_as_resolved": "0.95 eV"}, "conduction offset": {"bar": "missed, with a mean error in a change of 0.70 eV, against a bar of 0.35 and 1.42 for predicting no change", "least_change_taken_as_resolved": "0.95 eV"}}}, "known_limit": "Our DFT code often warns that a k-mesh, which is shifted off Γ, lacks the crystal's symmetry. For 107 bulk crystals with that warning, the HSE06 gaps were within 0.1 eV of VASP's. Its effect on the slabs is untested.", "warnings": ["Nothing tests how far the two crystals would react in time, or whether this interface could be grown. Other faces, endings or oxygen contents can give very different values."], "caution": "Some of these results are doubtful; see the notes after them.", "substrate": {"formula": "HfO2", "space_group": "Fm-3m", "lattice_lengths_A": [5.038, 5.038, 5.038], "face": "(111)", "cells_in_the_ending": 1, "outer_planes_before_relaxing": "O, Hf at 0.7 Å, O at 1.5 Å, O at 2.9 Å", "on_the_relaxed_bare_face": "each element's outermost atom lies at a depth of 0.0 Å for O and 0.8 Å for Hf", "hse06_gap_eV": 5.43, "r2scan_rvv10_gap_without_spin_orbit_coupling_eV": 4.29, "spin_orbit_coupling_included": true, "bare_ionisation_energy_eV": 7.87, "bare_electron_affinity_eV": 2.43}, "film": {"formula": "SrMg2Bi2", "space_group": "P-3m1", "lattice_lengths_A": [4.796, 4.796, 7.939], "face": "(0001)", "cells_in_the_ending": 1, "outer_planes_before_relaxing": "Mg, Bi at 1.0 Å, Sr at 3.0 Å", "on_the_relaxed_bare_face": "each element's outermost atom lies at a depth of 0.0 Å for Mg, 0.6 Å for Bi and 2.8 Å for Sr", "note": "The lattice lengths are the unstrained crystal's, and the bare levels the strained film's.", "hse06_gap_eV": 0.48, "r2scan_rvv10_gap_without_spin_orbit_coupling_eV": 1.14, "spin_orbit_coupling_included": true, "bare_ionisation_energy_eV": 3.2, "bare_electron_affinity_eV": 2.72}, "fit": "4 cells of SrMg₂Bi₂(0001) on 7 of HfO₂(111), with [2-1-10] along [2-31], in 76.9 Å² and 207 atoms; the film is strained by −1.7% and −1.7% in the plane and +1.2% along its normal", "values": {"valence_offset_eV": 4.97, "conduction_offset_eV": 0.02, "work_of_separation_J_per_m2": 0.75, "shortest_distance_across_A": 1.99, "interface_dipole_eV": 0.31, "alignment": "between types I and II, as the two conduction edges are nearly level"}, "standard_errors": {}, "definitions": {"valence_offset_eV": "The film's valence edge less the substrate's.", "conduction_offset_eV": "The film's conduction edge less the substrate's.", "work_of_separation_J_per_m2": "The energy to part the interface into two relaxed slabs, with the film still strained.", "shortest_distance_across_A": "The shortest distance between an atom of the substrate and one of the film.", "interface_dipole_eV": "How far joining raises the film's levels against the substrate's, from where a common vacuum level puts them."}, "search": ["the learned potential PET-MAD, with D3's dispersion, relaxed 32 placings, and has a work of separation of 1.00 J/m² for this one", "HfO₂ ends, before relaxing and in one cell of its face, in O, Hf at 0.7 Å, O at 1.5 Å, O at 2.9 Å", "SrMg₂Bi₂ ends, before relaxing and in one cell of its face, in Mg, Bi at 1.0 Å, Sr at 3.0 Å"], "other_endings": [], "bonding": "shortest distance across 1.99 Å (Mg–O, the film's atom first); contacts within 1.17 times their covalent radii and 0.7 Å of both atoms' shortest: Mg–O 5.2 per nm² at 1.99–2.06 Å, Bi–Hf 1.3 per nm² at 3.28 Å", "structure": {"cell_A": [[-1.781, 9.255, 0.0], [-7.125, -6.17, 0.0], [0.0, 0.0, 57.6]], "symbols": "O Hf O O Hf O O Hf O O Hf O O Hf O O Hf O O Hf O O Hf O O Hf O O Hf O O Hf O O Hf O O Hf O O Hf O O Hf O O Hf O O Hf O O Hf O O Hf O O Hf O O Hf O O Hf O O Hf O O Hf O O Hf O O Hf O O Hf O O Hf O O Hf O O Hf O O Hf O O Hf O O Hf O O Hf O O Hf O O Hf O O Hf O O Hf O O Hf O O Hf O O Hf O O Hf O O Hf O O Hf O O Hf O O Hf O O Hf O O Hf O O Hf O Mg Bi Sr Bi Mg Mg Bi Sr Bi Mg Mg Bi Sr Bi Mg Mg Bi Sr Bi Mg Mg Bi Sr Bi Mg Mg Bi Sr Bi Mg Mg Bi Sr Bi Mg Mg Bi Sr Bi Mg Mg Bi Sr Bi Mg Mg Bi Sr Bi Mg Mg Bi Sr Bi Mg Mg Bi Sr Bi Mg", "substrate_atoms": 147, "positions_from_the_learned_potential_A": [[-5.34, -1.03, 7.22], [-5.35, -3.09, 8.01], [-3.56, -2.06, 8.75], [-5.34, -3.09, 10.15], [-3.57, -2.06, 10.89], [-5.34, -1.03, 11.62], [-3.56, -2.06, 13.09], [-5.34, -1.03, 13.81], [-5.34, -3.09, 14.54], [-5.34, -1.03, 15.99], [-5.34, -3.09, 16.72], [-3.56, -2.06, 17.45], [-5.34, -3.09, 18.9], [-3.56, -2.06, 19.63], [-5.34, -1.03, 20.36], [-3.57, -2.04, 21.83], [-5.33, -1.04, 22.55], [-5.21, -3.23, 23.39], [-5.29, -1.17, 24.75], [-5.36, -3.1, 25.56], [-3.29, -1.77, 26.5], [-7.12, 2.06, 7.22], [-7.13, -0.01, 8.01], [-5.34, 1.03, 8.75], [-7.12, -0.0, 10.15], [-5.35, 1.03, 10.89], [-7.12, 2.06, 11.62], [-5.34, 1.03, 13.09], [-7.12, 2.06, 13.81], [-7.12, 0.0, 14.54], [-7.12, 2.06, 15.99], [-7.12, 0.0, 16.72], [-5.34, 1.03, 17.45], [-7.12, 0.0, 18.9], [-5.34, 1.03, 19.63], [-7.12, 2.06, 20.36], [-5.38, 1.05, 21.92], [-7.13, 2.1, 22.55], [-7.16, -0.05, 23.38], [-7.08, 2.12, 24.73], [-7.12, 0.04, 25.43], [-5.31, 0.94, 26.14], [-3.56, 2.06, 7.22], [-3.57, -0.01, 8.01], [-1.78, 1.03, 8.75], [-3.56, -0.0, 10.15], [-1.79, 1.03, 10.89], [-3.56, 2.06, 11.62], [-1.78, 1.03, 13.09], [-3.56, 2.06, 13.81], [-3.56, 0.0, 14.54], [-3.56, 2.06, 15.99], [-3.56, 0.0, 16.72], [-1.78, 1.03, 17.45], [-3.56, 0.0, 18.9], [-1.78, 1.03, 19.63], [-3.56, 2.06, 20.36], [-1.78, 1.03, 21.85], [-3.56, 2.07, 22.5], [-3.58, -0.0, 23.29], [-3.6, 2.09, 24.62], [-3.57, 0.01, 25.39], [-1.8, 0.99, 26.07], [-5.34, 5.14, 7.22], [-5.35, 3.08, 8.01], [-3.56, 4.11, 8.75], [-5.34, 3.08, 10.15], [-3.57, 4.11, 10.89], [-5.34, 5.14, 11.62], [-3.56, 4.11, 13.09], [-5.34, 5.14, 13.81], [-5.34, 3.09, 14.54], [-5.34, 5.14, 15.99], [-5.34, 3.09, 16.72], [-3.56, 4.11, 17.45], [-5.34, 3.09, 18.9], [-3.56, 4.11, 19.63], [-5.34, 5.14, 20.36], [-3.54, 4.09, 21.81], [-5.35, 5.13, 22.43], [-5.35, 3.25, 23.37], [-5.28, 5.15, 25.32], [-5.29, 3.02, 25.49], [-3.52, 3.42, 26.63], [-7.12, -4.11, 7.22], [-1.78, 9.25, 8.01], [-7.12, 4.11, 8.75], [-1.78, 9.25, 10.15], [-7.13, 4.11, 10.89], [-7.12, -4.12, 11.62], [-7.12, 4.11, 13.09], [-7.12, -4.11, 13.81], [-0.0, 0.0, 14.54], [-7.12, -4.11, 15.99], [-0.0, 0.0, 16.72], [-7.12, 4.11, 17.45], [-0.0, 0.0, 18.9], [-7.12, 4.11, 19.63], [-7.12, -4.11, 20.36], [-7.14, 4.09, 21.8], [-7.1, -4.09, 22.53], [-7.11, -6.07, 23.35], [-7.09, -3.92, 24.83], [-0.01, 0.01, 25.42], [-7.37, 4.06, 26.47], [-1.78, 5.14, 7.22], [-1.78, 3.08, 8.01], [-7.12, -2.06, 8.75], [-1.78, 3.08, 10.15], [-7.13, -2.06, 10.89], [-1.78, 5.14, 11.62], [-7.12, -2.06, 13.09], [-1.78, 5.14, 13.81], [-1.78, 3.09, 14.54], [-1.78, 5.14, 15.99], [-1.78, 3.09, 16.72], [-7.12, -2.06, 17.45], [-1.78, 3.09, 18.9], [-7.12, -2.06, 19.63], [-1.78, 5.14, 20.36], [-7.08, -2.06, 21.89], [-1.81, 5.12, 22.55], [-1.76, 3.08, 23.29], [-1.93, 5.07, 24.85], [-1.87, 3.01, 25.43], [-7.1, -1.79, 26.51], [-1.78, -1.03, 7.22], [-3.57, 6.16, 8.01], [-1.78, 7.2, 8.75], [-3.56, 6.17, 10.15], [-1.79, 7.2, 10.89], [-1.78, -1.03, 11.62], [-1.78, 7.2, 13.09], [-1.78, -1.03, 13.81], [-3.56, 6.17, 14.54], [-1.78, -1.03, 15.99], [-3.56, 6.17, 16.72], [-1.78, 7.2, 17.45], [-3.56, 6.17, 18.9], [-1.78, 7.2, 19.63], [-1.78, -1.03, 20.36], [-1.79, 7.21, 21.92], [-1.8, -1.01, 22.49], [-3.65, 6.09, 23.33], [-1.77, -1.07, 24.61], [-3.53, 6.34, 25.41], [-1.76, 7.27, 26.18], [-2.57, 5.11, 50.38], [-2.57, -2.1, 49.75], [-5.24, 4.59, 47.6], [-2.57, 5.1, 45.54], [-2.57, -2.09, 44.55], [-2.57, 5.1, 42.58], [-2.57, -2.09, 41.59], [-5.24, 4.59, 39.55], [-2.57, 5.1, 37.51], [-2.57, -2.09, 36.52], [-2.57, 5.1, 34.55], [-2.57, -2.09, 33.56], [-5.24, 4.48, 31.46], [-2.69, 5.32, 29.49], [-2.78, -1.83, 28.45], [-1.68, 0.48, 50.38], [-3.46, 2.53, 49.75], [-4.34, -0.04, 47.6], [-1.68, 0.48, 45.54], [-3.46, 2.53, 44.55], [-1.68, 0.48, 42.58], [-3.46, 2.53, 41.59], [-4.35, -0.04, 39.55], [-1.68, 0.48, 37.51], [-3.46, 2.53, 36.52], [-1.68, 0.48, 34.55], [-3.46, 2.53, 33.56], [-4.31, -0.06, 31.42], [-1.64, 0.62, 29.43], [-3.52, 2.77, 28.53], [-6.13, 2.02, 50.38], [-6.13, -5.18, 49.75], [-1.67, 7.68, 47.6], [-6.13, 2.02, 45.54], [-6.13, -5.18, 44.55], [-6.13, 2.02, 42.58], [-6.13, -5.18, 41.59], [-1.68, 7.68, 39.55], [-6.13, 2.02, 37.51], [-6.13, -5.18, 36.52], [-6.13, 2.02, 34.55], [-6.13, -5.18, 33.56], [-1.67, 7.75, 31.43], [-6.13, 1.79, 29.4], [-7.7, 3.97, 28.47], [-5.24, -2.61, 50.38], [-7.02, -0.55, 49.75], [-0.78, 3.05, 47.6], [-5.24, -2.61, 45.54], [-7.02, -0.55, 44.55], [-5.24, -2.61, 42.58], [-7.02, -0.55, 41.59], [-0.79, 3.05, 39.55], [-5.24, -2.61, 37.51], [-7.02, -0.55, 36.52], [-5.24, -2.61, 34.55], [-7.02, -0.55, 33.56], [-0.85, 3.1, 31.46], [-5.2, -2.75, 29.59], [-7.17, -1.14, 28.44]], "relaxed_positions_A": [[-5.34, -1.03, 7.22], [-5.35, -3.09, 8.01], [-3.56, -2.06, 8.75], [-5.34, -3.09, 10.15], [-3.57, -2.06, 10.89], [-5.34, -1.03, 11.62], [-3.56, -2.06, 13.09], [-5.34, -1.03, 13.81], [-5.34, -3.09, 14.54], [-5.34, -1.03, 15.99], [-5.34, -3.09, 16.72], [-3.56, -2.06, 17.45], [-5.34, -3.09, 18.9], [-3.56, -2.06, 19.63], [-5.34, -1.03, 20.36], [-3.47, -2.01, 21.81], [-5.33, -1.12, 22.64], [-5.28, -3.16, 22.94], [-5.1, -1.43, 24.72], [-5.37, -3.04, 26.11], [-3.3, -1.82, 26.56], [-7.12, 2.06, 7.22], [-7.13, -0.01, 8.01], [-5.34, 1.03, 8.75], [-7.12, -0.0, 10.15], [-5.35, 1.03, 10.89], [-7.12, 2.06, 11.62], [-5.34, 1.03, 13.09], [-7.12, 2.06, 13.81], [-7.12, 0.0, 14.54], [-7.12, 2.06, 15.99], [-7.12, 0.0, 16.72], [-5.34, 1.03, 17.45], [-7.12, 0.0, 18.9], [-5.34, 1.03, 19.63], [-7.12, 2.06, 20.36], [-5.39, 1.08, 21.87], [-7.09, 2.09, 22.61], [-7.08, -0.03, 23.48], [-7.08, 2.23, 24.77], [-7.21, 0.12, 25.53], [-5.29, 0.86, 25.96], [-3.56, 2.06, 7.22], [-3.57, -0.01, 8.01], [-1.78, 1.03, 8.75], [-3.56, -0.0, 10.15], [-1.79, 1.03, 10.89], [-3.56, 2.06, 11.62], [-1.78, 1.03, 13.09], [-3.56, 2.06, 13.81], [-3.56, 0.0, 14.54], [-3.56, 2.06, 15.99], [-3.56, 0.0, 16.72], [-1.78, 1.03, 17.45], [-3.56, 0.0, 18.9], [-1.78, 1.03, 19.63], [-3.56, 2.06, 20.36], [-1.81, 1.01, 21.8], [-3.58, 2.06, 22.51], [-3.6, 0.03, 23.28], [-3.57, 2.1, 24.6], [-3.56, -0.06, 25.37], [-1.78, 1.0, 25.95], [-5.34, 5.14, 7.22], [-5.35, 3.08, 8.01], [-3.56, 4.11, 8.75], [-5.34, 3.08, 10.15], [-3.57, 4.11, 10.89], [-5.34, 5.14, 11.62], [-3.56, 4.11, 13.09], [-5.34, 5.14, 13.81], [-5.34, 3.09, 14.54], [-5.34, 5.14, 15.99], [-5.34, 3.09, 16.72], [-3.56, 4.11, 17.45], [-5.34, 3.09, 18.9], [-3.56, 4.11, 19.63], [-5.34, 5.14, 20.36], [-3.51, 4.1, 21.77], [-5.35, 5.13, 22.45], [-5.31, 3.23, 23.35], [-5.4, 5.11, 25.36], [-5.2, 2.98, 25.52], [-3.47, 3.46, 26.59], [-7.12, -4.11, 7.22], [-1.78, 9.25, 8.01], [-7.12, 4.11, 8.75], [-1.78, 9.25, 10.15], [-7.13, 4.11, 10.89], [-7.12, -4.12, 11.62], [-7.12, 4.11, 13.09], [-7.12, -4.11, 13.81], [0.0, 0.0, 14.54], [-7.12, -4.11, 15.99], [0.0, 0.0, 16.72], [-7.12, 4.11, 17.45], [0.0, 0.0, 18.9], [-7.12, 4.11, 19.63], [-7.12, -4.11, 20.36], [-7.14, 3.99, 21.78], [-7.07, -4.06, 22.6], [-7.16, -6.02, 23.39], [-6.96, -3.74, 24.79], [-0.02, 0.04, 25.48], [-7.65, 4.21, 26.63], [-1.78, 5.14, 7.22], [-1.78, 3.08, 8.01], [-7.12, -2.06, 8.75], [-1.78, 3.08, 10.15], [-7.13, -2.06, 10.89], [-1.78, 5.14, 11.62], [-7.12, -2.06, 13.09], [-1.78, 5.14, 13.81], [-1.78, 3.09, 14.54], [-1.78, 5.14, 15.99], [-1.78, 3.09, 16.72], [-7.12, -2.06, 17.45], [-1.78, 3.09, 18.9], [-7.12, -2.06, 19.63], [-1.78, 5.14, 20.36], [-7.17, -1.98, 21.86], [-1.81, 5.12, 22.61], [-1.77, 3.05, 23.27], [-1.89, 5.07, 24.84], [-1.82, 3.01, 25.39], [-7.05, -1.66, 26.56], [-1.78, -1.03, 7.22], [-3.57, 6.16, 8.01], [-1.78, 7.2, 8.75], [-3.56, 6.17, 10.15], [-1.79, 7.2, 10.89], [-1.78, -1.03, 11.62], [-1.78, 7.2, 13.09], [-1.78, -1.03, 13.81], [-3.56, 6.17, 14.54], [-1.78, -1.03, 15.99], [-3.56, 6.17, 16.72], [-1.78, 7.2, 17.45], [-3.56, 6.17, 18.9], [-1.78, 7.2, 19.63], [-1.78, -1.03, 20.36], [-1.79, 7.2, 21.97], [-1.8, -0.97, 22.52], [-3.7, 5.98, 23.39], [-1.83, -1.16, 24.6], [-3.59, 6.27, 25.48], [-1.79, 7.3, 26.15], [-2.64, 5.14, 50.28], [-2.64, -2.07, 49.65], [-5.31, 4.62, 47.49], [-2.64, 5.14, 45.44], [-2.64, -2.06, 44.45], [-2.64, 5.14, 42.47], [-2.64, -2.06, 41.49], [-5.31, 4.62, 39.45], [-2.64, 5.14, 37.41], [-2.64, -2.06, 36.42], [-2.64, 5.14, 34.44], [-2.64, -2.06, 33.46], [-5.29, 4.54, 31.43], [-2.74, 5.36, 29.34], [-2.75, -1.82, 28.5], [-1.75, 0.51, 50.28], [-3.53, 2.56, 49.65], [-4.42, -0.01, 47.49], [-1.75, 0.51, 45.44], [-3.53, 2.56, 44.45], [-1.75, 0.51, 42.47], [-3.53, 2.56, 41.49], [-4.42, -0.01, 39.45], [-1.75, 0.51, 37.41], [-3.53, 2.56, 36.42], [-1.75, 0.51, 34.44], [-3.53, 2.56, 33.46], [-4.41, -0.01, 31.39], [-1.75, 0.66, 29.36], [-3.52, 2.8, 28.49], [-6.2, 2.05, 50.28], [-6.2, -5.15, 49.65], [-1.74, 7.71, 47.49], [-6.2, 2.05, 45.44], [-6.2, -5.15, 44.45], [-6.2, 2.05, 42.47], [-6.2, -5.15, 41.49], [-1.75, 7.71, 39.45], [-6.2, 2.05, 37.41], [-6.2, -5.15, 36.42], [-6.2, 2.05, 34.44], [-6.2, -5.15, 33.46], [-1.73, 7.76, 31.41], [-6.17, 1.79, 29.04], [-7.91, 3.93, 28.58], [-5.31, -2.58, 50.28], [-7.09, -0.52, 49.65], [-0.85, 3.08, 47.49], [-5.31, -2.58, 45.44], [-7.09, -0.52, 44.45], [-5.31, -2.58, 42.47], [-7.09, -0.52, 41.49], [-0.86, 3.08, 39.45], [-5.31, -2.58, 37.41], [-7.09, -0.52, 36.42], [-5.31, -2.58, 34.44], [-7.09, -0.52, 33.46], [-0.9, 3.1, 31.44], [-5.26, -2.76, 29.37], [-7.19, -0.96, 28.5]], "largest_force_eV_per_A": 0.034}, "notes_on_the_results": {"warnings": ["The comparison with measurements had no search of the whole zone, and took every spin–orbit shift from r²SCAN, so it doesn't test how the edges of SrMg₂Bi₂ are found here."]}, "run_times": ["structure search with the learned potential PET-MAD and D3 (207 atoms): 625 s on 16 vCPUs (AMD EPYC).", "r²SCAN+rVV10 potentials and edges of a bulk crystal in our DFT code, 2 runs (3 to 5 atoms): 5 to 7 s each on 16 vCPUs (AMD EPYC, Intel Xeon).", "HSE06 band edges of a bulk crystal in our DFT code, 2 runs (3 to 5 atoms): 8 to 10 s each on 16 vCPUs (AMD EPYC, Intel Xeon).", "r²SCAN+rVV10 relaxation of a slab in our DFT code, 3 runs (60 to 207 atoms): 61 to 2,656 s each on 16 vCPUs (AMD EPYC, Intel Xeon).", "r²SCAN+rVV10 single point of a slab in our DFT code (207 atoms): 538 s on 60 vCPUs (Intel Xeon).", "r²SCAN+rVV10 single point of a slab in our DFT code, 2 runs (60 to 147 atoms): 88 to 133 s each on 16 vCPUs (AMD EPYC, Intel Xeon).", "HSE06 band edges of HfO₂, at listed points and over the zone, in our DFT code (3 atoms): 7 s on 16 vCPUs (Intel Xeon).", "HSE06 band edges of SrMg₂Bi₂, at listed points and over the zone, in our DFT code (5 atoms): 22 s on 16 vCPUs (Intel Xeon).", "HSE06 band edges of SrMg₂Bi₂ over the zone, without and with spin–orbit coupling, each started from r²SCAN, in our DFT code (5 atoms): 219 s on 16 vCPUs (Intel Xeon)."]}